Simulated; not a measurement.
{"film": "amorphous InGaZnO₄ of low density (4.75 g/cm³)", "defect": "one H in an oxygen vacancy", "series": "Single H atoms in oxygen vacancies in amorphous InGaZnO₄ of low density (4.75 g/cm³), from site to site", "method": "Plane-wave PAW DFT in our DFT code, at the one k-point (¼, ¼, ¼) and at the film's own fixed lattice. r²SCAN found the structures, with the middle of a smooth cutoff at 330 eV in the searches and then at 540 eV. HSE06, DD-PBE0 and HISS are single points at those structures, at 510 eV. DD-PBE0 has 1/ε∞ = 0.337 of exact exchange, by the film's calculated ε∞, and HISS is a double range-separated hybrid. An even number of electrons was relaxed without spin, and then tested for a lower magnetic state in r²SCAN, but in the hybrids only at saddles with a narrow gap. \"HSE06, relaxed\" is no single point, but has each structure converged again in HSE06. At each charge DFT relaxed starting structures about the site, and for a full shell that stayed there a learned potential proposed more. The lowest form at the site was taken, which needn't be the lowest in the cell. Where hops were searched, it then settled, step by step, into any lower minimum that it reaches with its electrons kept, either over less than 0.2 eV or, if that minimum is no hop away, by a way no higher than its lowest hop. Values are for the settled form unless they say otherwise. Only forms with the H on metal were searched, and a hydroxyl beside trapped electrons may lie lower. Further electrons count as the defect's if a metal within 4.2 Å of the H has a good share of them, so their trap may be a new bond beside it. Some starts at −1 moved metals or an O by 1 to 3 Å to make room for one, and how fast such a form arises is unknown. The learned potential followed up only the first round of those starts, and only where that gave a new or lower form. A hop moves an O or H by over 1.5 Å to another site, or changes what an H is bonded to. It keeps any trapped electrons at every minimum and saddle on its way, and in r²SCAN has a barrier back of at least 0.15 eV. Its barrier is r²SCAN's highest saddle over the start, with no zero-point energy or correction for images. Where it has several, those within 0.1 eV of that one were tested too, and some lower ones, as where its prefactor is large. Its rate adds the waiting time over any of them that lengthens the wait by a quarter or more in some method. An untested one may still be the slowest. A rate is along that one way, and counts no time in any minimum but the start. A hop's end may fall further. A single hop may be undone, so these aren't the activation energies of diffusion. Climbing-image nudged elastic bands (NEBs) ran towards the likeliest neighbouring minima. A saddle was sought at each hump, and any that converged was relaxed down both sides, until saddles, or NEBs with no hump, joined the two ends, or a few rounds had run. The lowest hops found are given, with each sort of end in turn. Rates are from harmonic transition-state theory with quantum modes and no thermal expansion, times Skodje and Truhlar's tunnelling factor for a parabolic barrier. A prefactor is one saddle's rate divided by exp(−barrier/kT), so it includes the zero-point energy, which the barrier leaves out. Every method's rate has r²SCAN's prefactor, in which any other mode within 15 cm⁻¹ of zero counts as 15. The modes are the whole cell's, at the lower cutoff. Structures and charges are r²SCAN's. In, Ga and Zn count as bonded to O within 2.65, 2.35 and 2.5 Å, and to H within 2.45, 2.2 and 2.25. A bond to O is broken or made if it passes that by 0.15 Å on both sides. Coordinates are in Å from the O, the vacant site, the H or the middle of two H.", "film's_making": "The film is modelled by 8 cubic, periodic and stoichiometric cells of 168 atoms, with no surface and no hydrogen of their own. A learned potential cooled each from a melt, at 10 K/ps from 1,900 to 700 K, in a swollen box that it then released, which left it less dense, with wider voids. r²SCAN relaxed the cells to zero pressure, though a cube keeps a shear stress of about 1 GPa, and aged them: it put a vacancy (neutral, and +2) or a proton at each O, or a hydride beside each metal atom, relaxed, undid that and relaxed again, and kept any form that was over 0.04 eV lower with no O–O or metal–metal bond. A wider search can still find lower ones. A sputtered or ALD film isn't made so, and its structure may differ.", "known_errors": "At 34 sites r²SCAN's search was repeated with twice the effort and another seed. Of their 50 lowest barriers, 37 stayed within 0.05 eV. The rest moved by a median of 24%, and three several-fold, mostly as the defect began in another form. At the full cutoff and with opposite finite differences, 12 hops' r²SCAN prefactors moved by 0.08 of a decade (root mean square; 20%), but the harmonic approximation itself wasn't tested. Converged again in cells eight times as large, in r²SCAN at the lower cutoff, 61 barriers moved by 0.10 eV (root mean square; 12% of their mean), and most where the defect rearranges the film widely. Nine more had saddles whose filled level lay over r²SCAN's conduction edge or within 0.3 eV of it, and at least four of those ionised. Even with their electrons kept at the defect, the nine fell by 25% on average (17% in HSE06 at those structures), and two by over 75%. At the same structures, 31 r²SCAN barriers differed in VASP by 0.05 eV (root mean square; 6%). Against the RPA at the same structures, 36 barriers of defects with H were on average 12% lower in r²SCAN, and 7 to 8% in HSE06 and DD-PBE0, while HISS's scattered by 12%. For 24 of bare vacancies, the root mean square difference was 5% in HSE06 and DD-PBE0, 10% in r²SCAN and 14% in HISS.", "lab_check": "We found no measured barrier or rate that is known to be this defect's, so these values are unchecked. Models of films' anneals and transistors' drift that were built on like calculations have missed their tests against measurements.", "cell": {"atoms": "In24 Ga24 Zn24 O96", "side_Å": 13.91, "film's_density_g/cm³": 4.75}, "site": "cell 2, site 110 (In2Ga), an O that was chosen at random, apart from its cell's others", "charges": [{"charge": "+1", "start": {"vacant_O_site_in_the_perfect_film": {"its_metals_(and_how_many_O_each_has)": "Ga at 1.83 Å (4 O), In at 2.14 Å (6 O), In at 2.14 Å (5 O)", "Bader_charge_e": -1.3, "electron's_potential_energy_over_the_mean_at_O_eV": 0.16}, "hydrogen_is": "H on metal", "hydrogen": [{"nearest_O_Å": 2.595, "its_metals": "Ga at 1.59 Å (3 O), In at 2.33 Å (5 O)", "Bader_charge_e": -0.45}]}, "search": "36 relaxations at neighbouring places, 34 NEBs and 36 saddles", "hops": [{"hop": "from H on metal to a hydroxyl", "saddles_on_the_way": 1, "H_moves_Å": [2.28], "film's_change": {"furthest_move": "Ga by 0.33 Å"}, "saddle": {"its_unstable_mode_moves_most": "H", "hydrogen": [{"nearest_O_Å": 1.261, "next_O_Å": 2.71, "between_those_O_Å": 3.61, "nearest_O's_metals": "Ga at 1.93 Å (4 O), Zn at 2.01 Å (4 O), In at 2.19 Å (5 O)", "Bader_charge_e": 0.13}], "atoms_within_3.5_Å_of_the_moving_H_xyz": "H 0.00 0.00 0.00; O -0.88 0.60 -0.67; Ga 1.17 -0.68 1.21; In -0.41 -0.89 -2.20; Zn -0.02 2.19 -1.54; O 0.18 -0.10 2.70; Ga -2.52 0.98 0.27; O -2.70 -0.67 1.26; Ga -1.62 0.17 2.66; O 2.92 0.14 1.08; O -1.56 -2.56 -1.36; O 1.59 -1.28 -2.64; O -2.09 1.80 1.88; O 0.12 1.00 -3.23; O 1.82 -2.33 1.72; Zn -2.38 -2.54 0.36", "imaginary_wavenumber_cm⁻¹": 1166}, "end": {"hydrogen_is": "a hydroxyl", "hydrogen": [{"nearest_O_Å": 0.975, "next_O_Å": 2.56, "between_those_O_Å": 3.45, "nearest_O's_metals": "Ga at 1.97 Å (4 O), Zn at 2.09 Å (4 O), In at 2.35 Å (5 O)", "Bader_charge_e": 0.56}], "trapped_electrons": {"of_the_highest_filled_level": "Ga with 3 O has 23% (and gains 0.78 e), In with 5 O has 12% (and gains 0.39 e)", "closest_of_those_metals": "Ga–In at 3.18 Å, against 3.78 in the perfect film"}}, "end_over_the_start_eV": {"r²SCAN": 0.82, "HSE06": 0.84, "DD-PBE0": 0.97, "HISS": 1.13, "HSE06, relaxed": 0.83}, "barrier_eV": {"r²SCAN": 1.05, "HSE06": 1.08, "DD-PBE0": 1.2, "HISS": 1.32, "HSE06, relaxed": 1.08}, "barrier's_range_across_methods": {"eV": 0.27, "percent_of_their_mean": 23}, "zero-point_change_eV": -0.08, "rates": {"100 °C": {"prefactor_THz": 760.0, "log10_of_the_rate_per_second": {"r²SCAN": 0.6, "HSE06": 0.3, "DD-PBE0": -1.3, "HISS": -2.9, "HSE06, relaxed": 0.2}, "range_in_decades": 3.6, "H's_rate_over_D's": 3.0}, "250 °C": {"prefactor_THz": 310.0, "log10_of_the_rate_per_second": {"r²SCAN": 4.3, "HSE06": 4.1, "DD-PBE0": 3.0, "HISS": 1.8, "HSE06, relaxed": 4.1}, "range_in_decades": 2.6, "H's_rate_over_D's": 2.1}, "400 °C": {"prefactor_THz": 210.0, "log10_of_the_rate_per_second": {"r²SCAN": 6.4, "HSE06": 6.2, "DD-PBE0": 5.4, "HISS": 4.4, "HSE06, relaxed": 6.2}, "range_in_decades": 2.0, "H's_rate_over_D's": 1.8}}}, {"hop": "H moves among the metals", "saddles_on_the_way": 1, "H_moves_Å": [3.41], "film's_change": {"furthest_move": "O by 1.90 Å", "move_over_0.5_Å": "1 O", "bonds_broken": "1 Ga–O", "bonds_made": "1 In–O"}, "saddle": {"its_unstable_mode_moves_most": "H", "hydrogen": [{"nearest_O_Å": 2.441, "its_metals": "Ga at 1.59 Å (3 O)", "Bader_charge_e": -0.37}], "atoms_within_3.5_Å_of_the_moving_H_xyz": "H 0.00 0.00 0.00; Ga 0.07 -1.58 -0.13; O 1.84 -1.29 -0.96; Ga 2.42 0.31 -0.22; O -1.47 -1.81 0.94; O 1.84 1.58 -1.41; O 2.44 1.00 1.49; O -2.16 -0.77 -2.44; Zn -0.97 -1.51 2.84; O 0.36 -3.40 -0.18", "imaginary_wavenumber_cm⁻¹": 197}, "end": {"hydrogen_is": "H on metal", "hydrogen": [{"nearest_O_Å": 2.709, "its_metals": "Ga at 1.61 Å (3 O), Ga at 1.84 Å (3 O)", "Bader_charge_e": -0.45}]}, "end_over_the_start_eV": {"r²SCAN": 0.32, "HSE06": 0.37, "DD-PBE0": 0.41, "HISS": 0.4, "HSE06, relaxed": 0.38}, "barrier_eV": {"r²SCAN": 1.52, "HSE06": 1.55, "DD-PBE0": 1.62, "HISS": 1.73}, "barrier's_range_across_methods": {"eV": 0.21, "percent_of_their_mean": 13}, "zero-point_change_eV": -0.04, "rates": {"100 °C": {"prefactor_THz": 90.0, "log10_of_the_rate_per_second": {"r²SCAN": -6.6, "HSE06": -7.0, "DD-PBE0": -8.0, "HISS": -9.4}, "range_in_decades": 2.8, "H's_rate_over_D's": 1.2}, "250 °C": {"prefactor_THz": 82.0, "log10_of_the_rate_per_second": {"r²SCAN": -0.8, "HSE06": -1.0, "DD-PBE0": -1.7, "HISS": -2.8}, "range_in_decades": 2.0, "H's_rate_over_D's": 1.2}, "400 °C": {"prefactor_THz": 78.0, "log10_of_the_rate_per_second": {"r²SCAN": 2.5, "HSE06": 2.3, "DD-PBE0": 1.7, "HISS": 0.9}, "range_in_decades": 1.6, "H's_rate_over_D's": 1.2}}, "notes": ["At the saddle, relaxing in HSE06 led to another structure, with a move of 0.7 Å, so that has no value."]}, {"hop": "from H on metal to a hydroxyl", "saddles_on_the_way": 1, "H_moves_Å": [3.06], "film's_change": {"furthest_move": "O by 0.50 Å"}, "saddle": {"its_unstable_mode_moves_most": "H", "hydrogen": [{"nearest_O_Å": 1.449, "next_O_Å": 2.65, "between_those_O_Å": 3.67, "nearest_O's_metals": "Zn at 2.00 Å (4 O), Zn at 2.09 Å (5 O), In at 2.15 Å (5 O)", "its_metals": "Ga at 1.86 Å (3 O)", "Bader_charge_e": 0.02}], "atoms_within_3.5_Å_of_the_moving_H_xyz": "H 0.00 0.00 0.00; O -0.89 -1.13 0.15; Ga 1.18 1.38 0.41; Zn -2.24 0.13 -0.61; In -0.30 -1.79 -1.81; O 2.40 0.16 1.13; O -1.50 -0.09 -2.35; O 1.38 -2.40 -0.63; O 0.28 2.31 1.75; Zn -0.07 -2.93 0.85; Zn 2.81 -1.21 -0.19; O -2.64 1.87 0.35; O 0.83 -2.32 2.40; In -0.29 1.66 -3.00", "imaginary_wavenumber_cm⁻¹": 1335}, "end": {"hydrogen_is": "a hydroxyl", "hydrogen": [{"nearest_O_Å": 0.976, "next_O_Å": 2.21, "between_those_O_Å": 2.85, "nearest_O's_metals": "Zn at 2.17 Å (4 O), Zn at 2.24 Å (5 O), In at 2.29 Å (5 O), In at 2.44 Å (6 O)", "Bader_charge_e": 0.59}], "trapped_electrons": {"of_the_highest_filled_level": "Ga with 3 O has 26% (and gains 0.78 e), In with 5 O has 10% (and gains 0.31 e)", "closest_of_those_metals": "Ga–In at 3.17 Å, against 3.78 in the perfect film"}}, "end_over_the_start_eV": {"r²SCAN": 0.25, "HSE06": 0.27, "DD-PBE0": 0.4, "HISS": 0.55, "HSE06, relaxed": 0.28}, "barrier_eV": {"r²SCAN": 1.89, "HSE06": 2.03, "DD-PBE0": 2.22, "HISS": 2.41, "HSE06, relaxed": 2.02}, "barrier's_range_across_methods": {"eV": 0.52, "percent_of_their_mean": 25}, "zero-point_change_eV": -0.1, "rates": {"100 °C": {"prefactor_THz": 1300.0, "log10_of_the_rate_per_second": {"r²SCAN": -10.4, "HSE06": -12.3, "DD-PBE0": -14.9, "HISS": -17.4, "HSE06, relaxed": -12.2}, "range_in_decades": 7.0, "H's_rate_over_D's": 4.8}, "250 °C": {"prefactor_THz": 310.0, "log10_of_the_rate_per_second": {"r²SCAN": -3.7, "HSE06": -5.1, "DD-PBE0": -6.9, "HISS": -8.7, "HSE06, relaxed": -5.0}, "range_in_decades": 5.0, "H's_rate_over_D's": 2.4}, "400 °C": {"prefactor_THz": 180.0, "log10_of_the_rate_per_second": {"r²SCAN": 0.1, "HSE06": -1.0, "DD-PBE0": -2.4, "HISS": -3.8, "HSE06, relaxed": -0.9}, "range_in_decades": 3.9, "H's_rate_over_D's": 1.9}}}]}], "note_on_the_runs": "A run of rough relaxations has up to four, with the time of all and the steps of the longest.", "run_times": ["rough r²SCAN relaxations of a search, in our DFT code, 9 runs (168 atoms): 407 to 654 s each on 8 vCPUs (AMD EPYC).", "rough r²SCAN bands, with their saddles and descents, in our DFT code, 34 runs (168 atoms): 180 to 2,715 s each on 8 vCPUs (AMD EPYC, Intel Xeon).", "r²SCAN saddle search and single point, in our DFT code, 3 runs (168 atoms): 328 to 391 s each on 8 vCPUs (AMD EPYC).", "single points in HSE06, DD-PBE0, HISS, with the search for lower states, in our DFT code, 5 runs (168 atoms): 41 to 71 s each on one H200.", "HSE06 saddle search and single point, in our DFT code, 3 runs (168 atoms): 37 to 104 s each on one H200.", "r²SCAN relaxation and single point, in our DFT code, 3 runs (168 atoms): 228 to 300 s each on 8 vCPUs (AMD EPYC).", "HSE06 relaxation and single point, in our DFT code, 3 runs (168 atoms): 23 to 32 s each on one H200.", "the whole cell's rough r²SCAN force constants, by finite differences, in our DFT code, 4 runs (168 atoms): 202 to 234 s each on one H200.", "single points in HSE06, DD-PBE0, HISS, with the search for lower states, in our DFT code (168 atoms): 54 s on one H100."]}